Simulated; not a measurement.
{"formula": "Ba2YAlO5", "space_group": "P2_1/c", "property": "orbital make-up of the electronic states", "method": {"name": "r²SCAN, with Löwdin's projections of the states", "program": "our DFT code", "known_error": "In our tests on 61 crystals, our DFT code and VASP agreed within 0.05 eV on a centre and 1 point on a share nine times in ten, but another choice of orbitals often changes a share by 10 to 60% of itself, and typically moves a centre by 0.1 eV, or by 0.3 for an early metal's d and 0.7 for a metal's p."}, "notes": ["Our DFT code projects the states on free atoms' orbitals, made orthogonal by Löwdin's method, and our own script averages over energy, so counts and shares are approximate.", "A shell's centre is the mean energy of the middle 80% of its filled states, over all its element's atoms, and its marks are the means around their 10% and 90% points. Its count includes its share of the bonds, so a formally empty shell has one too.", "What a shell has below the lowest energy that is counted, as in the 2s bands of N, O and F, is left out, so its count can be short.", "Energies are from the valence-band top, and states are counted down to −12 eV, or −17 for Ba 5p. A shell may have gaps between its marks, so its centre is a mean and needn't be a level. Weight in a distant band can pull a mark far out, and the centre too.", "The shares of the highest filled and the lowest empty state are means over any states that are degenerate with them. Those within 0.3 eV can differ, since a flatter band nearby can outweigh that state.", "The empty d shell of Ba is projected on for the shares, and not for the counts.", "The d shells of Ba and Y are wide enough to take in part of the neighbours' states, so their weight in the filled states can be too high.", "These states are calculated without spin–orbit coupling, which would split Ba 5p.", "The remaining notes are on the crystal's structure and ground state.", "The gap in r²SCAN is typically 20 to 30% too narrow, by our tests."], "caution": "Some of these results are doubtful; see the notes after them.", "structure": {"cell": {"a": 7.654, "b": 6.026, "c": 14.532, "beta": 120.25}, "sites": [["Ba", "4e", 0.1195, 0.2461, 0.1231], ["Ba", "4e", 0.3658, 0.7443, 0.3496], ["Y", "4e", 0.1397, 0.2494, 0.874], ["Al", "4e", 0.3365, 0.74, 0.082], ["O", "4e", 0.0185, 0.534, 0.7669], ["O", "4e", 0.172, 0.739, 0.6341], ["O", "4e", 0.2595, 0.5442, 0.4858], ["O", "4e", 0.2823, 0.0202, 0.516], ["O", "4e", 0.4008, 0.2398, 0.8292]], "relaxed_in": "r²SCAN", "starting_structure": "a guess, made by putting other elements into another crystal's structure, and relaxing or resizing it with learned potentials"}, "values": {"filled_shells": {"Ba 5p": {"electrons_per_atom": 5.9, "centre_eV": -10.64, "lower_mark_eV": -11.0, "upper_mark_eV": -9.9}, "Y 4d": {"electrons_per_atom": 1.3, "centre_eV": -1.91, "lower_mark_eV": -5.2, "upper_mark_eV": -0.8}, "Al 3p": {"electrons_per_atom": 0.8, "centre_eV": -2.46, "lower_mark_eV": -5.6, "upper_mark_eV": -1.3}, "O 2p": {"electrons_per_atom": 5.2, "centre_eV": -1.35, "lower_mark_eV": -3.0, "upper_mark_eV": -0.3}}, "shares_within_0.3_eV_of_the_valence_band_top_percent": {"O 2p": 93, "Ba 5d": 3, "Y 4d": 1, "the rest": 3}, "shares_within_0.3_eV_of_the_conduction_band_bottom_percent": {"Ba 5d": 41, "O 2p": 8, "Al 3p": 4, "Y 4d": 4, "the rest": 43}, "shares_of_the_highest_filled_state_percent": {"O 2p": 93, "Ba 5d": 3, "Y 4d": 1, "the rest": 3}, "shares_of_the_lowest_empty_state_percent": {"Ba 5d": 32, "O 2p": 6, "Y 4d": 4, "Al 3p": 4, "the rest": 54}}, "ground_state": {"method": "r²SCAN", "program": "our DFT code", "energy_above_hull_meV_per_atom": 0, "magnetic_order": "none"}, "notes_on_the_results": {"notes": ["The highest energy at which Ba 5p holds most of the states is −10.28 eV, and the next band begins 6.20 eV above that.", "The rest of the states lies in shells that aren't named, such as most elements' outer s, or in no orbital, as between the atoms. At the conduction-band bottom it is so large that the named shells are a poor description. Most metals' empty p shells aren't projected on, so their neighbours' counts and shares take in part of that weight."]}, "run_times": {"this_property": ["Our DFT code, r²SCAN single point with density of states, 2 runs (36 atoms, 48 k-points, 360-point k-mesh for the density of states): 2.1 to 2.2 min each on 16 vCPUs (AMD EPYC).", "Of these, the runs added for the analysis of the shells (methods run: r²SCAN) used 35 vCPU-minutes.", "Of these, the runs added for the analysis of the band edges (methods run: r²SCAN) used 33 vCPU-minutes.", "A calculation may also rest on runs that weren't added for it."]}}